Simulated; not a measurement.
{"formula": "Zr6AlS2", "space_group": "Pnnm", "property": "plasma frequency and Fermi velocity", "method": {"name": "r²SCAN", "program": "The DFT code and BoltzTraP2 26.3.1", "known_error": "In our tests on 28 metals, its plasma frequencies missed the measured ones by 13% in the median and were mostly too high, most of all in the magnets Fe and FeSn, at 1.7 and 2.6 times the measured."}, "notes": ["BoltzTraP2 interpolated the bands from 990 irreducible k-points. The sums over the Fermi surface are at 300 K, without spin–orbit coupling. The plasma frequency is Drude's, unscreened. All electrons are taken to have one mean free path λ, which isn't calculated. Correlations that make electrons heavier are left out."], "values": {"plasma_frequency_eV": 2.37, "rms_fermi_velocity_1e5_m_per_s": 2.87, "resistivity_times_mean_free_path_1e-16_ohm_m2": 26.5, "lowest_plasma_frequency_eV": 1.4, "highest_plasma_frequency_eV": 3.57, "resistivity_times_mean_free_path_along_best_axis_1e-16_ohm_m2": 12.0, "resistivity_times_mean_free_path_along_worst_axis_1e-16_ohm_m2": 69.0}, "structure": {"cell": {"a": 12.738, "b": 15.464, "c": 3.598}, "sites": [["Zr", "4g", 0.0251, 0.1091, 0], ["Zr", "4g", 0.0788, 0.5751, 0], ["Zr", "4g", 0.3148, 0.7154, 0], ["Zr", "4g", 0.3494, 0.4726, 0], ["Zr", "4g", 0.3787, 0.9161, 0], ["Zr", "4g", 0.4079, 0.2462, 0], ["Al", "4g", 0.2552, 0.0887, 0], ["S", "4g", 0.0585, 0.2894, 0], ["S", "4g", 0.186, 0.8488, 0]], "relaxed_in": "r²SCAN", "starting_structure": "a guess, made by putting other elements into another crystal's structure, and relaxing or resizing it with learned potentials"}, "ground_state": {"method": "r²SCAN", "program": "dft", "energy_above_hull_meV_per_atom": 0, "magnetic_order": "none"}, "notes_on_the_results": {"notes": ["The plasma frequency is 3.57 eV along c, 1.44 along a and 1.40 along b, with a root mean square of 2.37. On their own k-mesh, these sums have 0.51 states per eV and atom at the Fermi level.", "The resistivity times λ is 12.0 × 10⁻¹⁶ Ω m² along c, 64.3 along a and 69.0 along b, with a harmonic mean of 26.5."]}, "run_times": {"this_property": ["r²SCAN single point with band energies, 10 runs (36 atoms, 99 k-points): from 38 s (bands at 32 k-points) to 3.8 min (bands at 495 k-points) on 16 vCPUs, summing to 21 min.", "BoltzTraP2, band interpolation and Boltzmann transport, 5 runs (36 atoms, 24 bands): from 3 s (32 irreducible k-points) to 9 s (990 irreducible k-points) on 4 vCPUs (AMD EPYC), summing to 24 s.", "Together these used 5.6 vCPU-hours."]}}